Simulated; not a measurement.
{"formula": "InCr5S8", "space_group": "C2/m", "property": "lattice thermal conductivity", "of": {"temperature_K": 300}, "method": {"name": "harmonic phonons by finite displacements in r²SCAN", "program": "Our DFT code for the forces and phonopy 4.13 for the interpolation, with our own scripts for the force constants and sums", "known_error": "In our tests of r²SCAN, 11 of 136 crystals with a measured structure had an imaginary mode, and in 7 crystals whose lowest mode was at 20i to 73i cm⁻¹, VASP's lay within 9 cm⁻¹ of it."}, "notes": ["Wavevectors q are in the reciprocal axes of the conventional cell.", "The remaining notes are on the crystal's structure and ground state.", "r²SCAN can choose the wrong magnetic order, or give one to a crystal that really has none."], "caution": "Some of these results are doubtful; see the notes after them.", "values": {"conductivity_W_per_m_K": null}, "structure": {"cell": {"a": 17.769, "b": 3.471, "c": 8.653, "beta": 104.81}, "sites": [["In", "2a", 0, 0, 0], ["Cr", "2d", 0, 0.5, 0.5], ["Cr", "4i", 0.1569, 0, 0.4787], ["Cr", "4i", 0.205, 0, 0.8325], ["S", "4i", 0.0744, 0, 0.6553], ["S", "4i", 0.2618, 0, 0.3453], ["S", "4i", 0.3294, 0, 0.013], ["S", "4i", 0.4147, 0, 0.6758]], "relaxed_in": "r²SCAN", "starting_structure": "a guess, made by putting other elements into another crystal's structure, and relaxing or resizing it with learned potentials"}, "ground_state": {"method": "r²SCAN", "program": "our DFT code", "energy_above_hull_meV_per_atom": 0, "magnetic_order": "antiferromagnetic"}, "notes_on_the_results": {"notes": ["No conductivity was calculated, since the Boltzmann equation needs every phonon to be real.", "There are imaginary modes at 6 of the 6 wavevectors that were calculated. The lowest calculated mode is 45i cm⁻¹ at q = (1/2, 1/2, 0). It has 100% of its kinetic energy on In. In moves furthest. So the crystal would distort at 0 K, unless zero-point motion prevents it. Heat can make such a structure stable, which harmonic phonons can't show.", "The remaining notes are on the crystal's structure and ground state.", "Against the structure on which the magnetic orders were first compared, the lowest one's relaxation strains the crystal by up to 1.5% and shifts atoms by up to 0.10 Å.", "Without a U, the gap in r²SCAN of a compound with moments on an open d shell can be several times too narrow."]}, "run_times": {"this_property": ["Our DFT code, r²SCAN single point, 122 runs (spin-polarised): from 48 s to 1.8 min (both of those: 28 atoms, 56 k-points) on 16 vCPUs, summing to 2.2 h.", "Our DFT code, PBEsol+U single point, 2 runs (28 atoms, spin-polarised): 11 s (40 k-points) and 21 s (96 k-points) on 16 vCPUs (AMD EPYC).", "Our DFT code, PBEsol+U relaxation, 2 runs (28 atoms, spin-polarised): 31 s (96 k-points, 2 steps) and 42 s (54 k-points, 7 steps) on 16 vCPUs (AMD EPYC).", "Our DFT code, PBEsol+U single point with band energies, 3 runs (28 atoms, 96 k-points, spin-polarised): from 40 s (bands at 26 k-points) to 74 s (bands at 111 k-points) on 16 vCPUs (AMD EPYC), summing to 2.8 min.", "Our DFT code, PBEsol+U DFPT permittivity and Born charges with their ground state (28 atoms, 54 k-points, further k-points of its own for the field's response, spin-polarised): 6.5 min on 16 vCPUs (AMD EPYC).", "phonopy, phonon spectrum and thermal properties from given force constants (14 atoms): 15 s on 4 vCPUs (Intel Xeon).", "phonopy, phonon density of states from given force constants (14 atoms): 8 s on 4 vCPUs (Intel Xeon).", "Together these used 37 vCPU-hours."]}}